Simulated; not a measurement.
{"reaction": "Mo((CH3)3CN)2Cl2 + BH3 → MoH((CH3)3CN)2Cl + BH2Cl", "what": "Exchange of ligands in the gas: Cl on Mo changes places with H on the B of BH3.", "abbreviations": {"(CH3)3CN": "tert-butylimido, bound by N"}, "about": "One reaction of two uncharged molecules in the gas. The first is a precursor for atomic layer or chemical vapour deposition, a fragment of one or the product of its earlier exchanges, and the other a co-reactant, etchant, by-product or radical that it may meet. Such reactions run where doses overlap, and are only analogues of those on a surface. The reaction was listed by rule, so the same pair may react faster in another way, and its molecules may never have been made. Each is taken as a monomer, though some, such as BH3 and many of Al's, dimerise. Formulas show which atoms are joined, and no multiple bonds.", "method": {"program": "PySCF 2.15.1, in Gaussian basis sets with density fitting. Elements beyond Kr have scalar-relativistic core potentials, and lighter ones no relativity.", "search": "The learned potential OrbMol-v2 searched each molecule's shapes, conformers and spins. It sought the path from random guesses with the bonds half made, and by drawing the free molecules together, and followed each saddle down on both sides. Isomers of one complex are taken to interconvert freely.", "structures": "The lowest few forms of each molecule and the lowest path's saddles were relaxed in ωB97X-D3(BJ), in def2-TZVP with def2-SVP on C and H. So were that path's intermediates, and the reactants' complex and the deepest one where the potential binds them by over 34 kJ/mol, in one whole spin. That functional also gave the harmonic vibrations (by finite differences), the dipoles, the Mayer bond orders and the Hirshfeld charges, whose free atoms are spherical, spin-restricted Hartree–Fock ones.", "energies": "Single points on those structures in def2-TZVPD, with no counterpoise correction. ωB97M-V is the main method, and each molecule has the spin that is lowest in it. Open shells are unrestricted, and so is a singlet saddle, pair's complex or molecule with a partly filled d shell, where ωB97X-D3(BJ) finds that lower. Those states were tested for stability only in that functional, from which the others start. The d⁰ molecules of Cr, Ru and Os were tested too, unless a doubt says otherwise, but are taken as open shells only where all four functionals prefer that by 8 kJ/mol or more, since exact exchange favours it. Other singlet molecules are restricted and untested. r²SCAN has no exact exchange, and usually puts barriers too low. Spin–orbit coupling is left out, but for the levels of free O, OH and halogen atoms, which are from separate first-order PBE0 runs in our DFT code.", "thermal_terms": "Ideal gases at 1 bar, of rigid rotors with unscaled harmonic vibrations, each in one conformer. The entropy of modes under about 100 cm⁻¹ is damped by Grimme's formula. All the methods share these terms.", "rates": "Transition-state theory from the free reactants over each saddle, with Eckart's tunnelling. That is in series with their meeting, as hard spheres 5 Å across, and with the products' parting, by detailed balance with such a meeting (or for a single product, with its falling apart at kT/h). They're forward rates, in the limit of high pressure, with any complex in a steady state. An error of 10 kJ/mol changes one eightfold at 300 °C. The shared entropies' error can be tenfold too, and isn't in the spread."}, "known_errors": ["Against measurements on small molecules, ωB97M-V missed three of our five marks. Its reaction enthalpies are off by 7 kJ/mol on average (8%) in 27 cases with no transition metal, which passed, and by 20 (24%) in 14 with one, which missed. Its 16 rates of abstraction are off threefold on average, which passed. Its 12 other rates are off twentyfold, and their changes between like cases by 106%, which missed. The worst are its only two of transition metals: Ti(NMe2)4 with NH3 is ten million times too slow, for no known reason, and Fe(CO)4 with H2, which changes spin, 20,000 times too fast. Its 20 activation energies are off by 7 kJ/mol (42%), which missed. In that order CCSD(T), which lacks that Ti case, is off by 6%, 16%, elevenfold, eightfold and 21%. Four more cases have no calculated rate. Nearly all the rates are of silanes and germanes, and none is of Mo, W, Ru, Rh or Ir, nor of an exchange between centres, a silylation, an addition to an oxo or a transfer of O.", "In 47 random cases with a rate, most of them small, a separate search from other random starts gave one over ten times higher in 1 (2%), by 300,000 times, and over ten times lower in 2.", "DFT refines only the potential's lowest saddle for a stage, unless that fails. "], "molecules": {"Mo((CH3)3CN)2Cl2": {"spin": "singlet", "reacting_bonds": ["Mo–Cl 2.29 Å, order 0.93"], "charges_e": ["Mo +0.70"], "dipole_D": 4.98, "symmetry_number": 2}, "BH3": {"spin": "singlet", "reacting_bonds": ["B–H 1.20 Å, order 0.98"], "charges_e": ["B +0.18"], "dipole_D": 0.0, "symmetry_number": 6}, "MoH((CH3)3CN)2Cl": {"spin": "singlet", "reacting_bonds": ["Mo–H 1.70 Å, order 0.88"], "charges_e": ["Mo +0.64"], "dipole_D": 4.06, "symmetry_number": 1}, "BH2Cl": {"spin": "singlet", "reacting_bonds": ["B–Cl 1.74 Å, order 1.32"], "charges_e": ["B +0.17"], "dipole_D": 0.64, "symmetry_number": 2}}, "reaction_enthalpy_at_298_K_kJ_mol": {"ωB97M-V": 19.3, "PW6B95-D3(BJ)": 25.7, "PBE0-D3(BJ)": 25.3, "r²SCAN-D4": 30.5, "range": "11.2 kJ/mol, 44% of their mean size", "signs": "agree"}, "of_which_zero_point_kJ_mol": 2.2, "reaction_entropy_at_298_K_J_mol_K": 22.9, "ωB97M-V_reaction_free_energy_at_1_bar_kJ_mol": {"100 °C": 10.5, "200 °C": 8.0, "300 °C": 5.5, "400 °C": 3.0}, "paths": [{"whole_spin": "singlet", "tries": 112, "path": "The lowest found. A lower one may exist.", "stages": [{"no_barrier": "On the potential the free products can fall together into the reactants' complex with no barrier. ωB97X-D3(BJ) single points at 25 places on that approach, from +4 to -116 kJ/mol over those molecules in their lowest spins, show none over 4 kJ/mol, though one between two of them wouldn't show, and that functional and basis tend to bind more than ωB97M-V does."}], "lowest_complexes_found": [{"what": "the reactants' complex", "enthalpy_over_the_free_reactants_at_298_K_kJ_mol": {"ωB97M-V": -123.9, "PW6B95-D3(BJ)": -132.2, "PBE0-D3(BJ)": -137.4, "r²SCAN-D4": -134.1, "range": "13.5 kJ/mol, 10% of their mean size", "signs": "agree"}, "entropy_at_298_K_J_mol_K": -168.5, "parting": ["Mo–Cl 2.28 Å, order 1.04", "B–H 1.26 Å, order 0.70"], "forming": ["Mo–H 2.10 Å, order 0.26", "B–Cl 3.51 Å, order 0.00"], "other_bonds_between_the_two": ["Mo–B 2.50 Å, order 0.16", "N–B 1.58 Å, order 0.65"], "charge_on_the_first_reactants_atoms_e": 0.31}]}], "rates": {"no_saddle": "The methods enter only by the reaction's free energy, so their agreement says nothing of the rate's error.", "°C": [100, 200, 300, 400], "log10_rate_constant_cm3_per_molecule_and_s": {"ωB97M-V": [-10.9, -10.3, -9.9, -9.7], "PW6B95-D3(BJ)": [-11.8, -11.0, -10.5, -10.1], "PBE0-D3(BJ)": [-11.8, -11.0, -10.4, -10.1], "r²SCAN-D4": [-12.5, -11.5, -10.9, -10.5], "range": [1.6, 1.2, 1.0, 0.8]}, "ωB97M-V_log10_chance_per_collision": [-1.7, -1.2, -0.8, -0.6], "ωB97M-V_limited_at_300_°C_by": "the products' parting, so this is only a ceiling, and the need to line up can make the real rate far lower"}, "doubts": ["Some of these results are doubtful; see the notes after them."], "notes_on_the_results": {"doubts": ["At 100 °C and 1 bar a complex's free energy in ωB97M-V is 61 kJ/mol under both the free reactants' and the products'. So once collisions have cooled it the pair can be held there, and the products may come far more slowly than this rate, which counts only free reactants."]}, "run_times": ["search over shapes, conformers and spins, with the learned potential OrbMol-v2, 2 runs (31 atoms): 95 to 160 s each on 16 vCPUs (AMD EPYC, Intel Xeon).", "ωB97X-D3(BJ) relaxations and vibrations, and single points in four functionals, in PySCF, 2 runs (31 atoms): 3,631 to 3,933 s each on 16 vCPUs (AMD EPYC, Intel Xeon).", "search over shapes, conformers and spins, with the learned potential OrbMol-v2, 2 runs (4 atoms): 12 to 13 s each on 4 vCPUs (AMD EPYC).", "ωB97X-D3(BJ) relaxations and vibrations, and single points in four functionals, in PySCF, 2 runs (4 atoms): 14 to 18 s each on 4 vCPUs (AMD EPYC).", "search for a reaction's path, with the learned potential OrbMol-v2 (35 atoms): 2,232 s on 16 vCPUs (AMD EPYC).", "ωB97X-D3(BJ) single points along a path, in PySCF (35 atoms): 2,063 s on 32 vCPUs (AMD EPYC).", "ωB97X-D3(BJ) relaxation of a complex, its vibrations, and single points in four functionals, in PySCF (35 atoms): 3,735 s on 32 vCPUs (AMD EPYC)."]}